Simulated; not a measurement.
{"material": "P2₁3 RuSi(110) on Pm-3m Ca₃PN(110)", "family": "junctions of semiconductors and insulators", "design": {"substrate": "Ca3PN", "film": "RuSi", "fit": 1}, "method": "One abrupt interface between two stoichiometric slabs in vacuum, at 0 K, with the film strained to the substrate. Indices are on the axes of each space group's standard setting. Each crystal was relaxed beforehand in r²SCAN+rVV10 in VASP. The learned potential PET-MAD ranked its faces and endings, and with D3 chose the arrangement, and but for magnetic metals and some other magnets set the film's thinning and inner displacements and each slab's far face, which DFT holds as they are. r²SCAN+rVV10 in our DFT code (PAW, 480 eV, dipole correction) relaxed up to 6 Å on each side of the interface, and the same atoms of each slab alone, for up to three pairs of endings. The values are those of the pair with the highest work of separation less the cost of its two cuts, which is the potential's less what the bare slabs gain in DFT. Band edges are those of the unstrained bulk crystals in HSE06, plus any spin–orbit shift from r²SCAN in VASP, lined up by the atoms' potentials in each slab's middle, and followed to the interface along any field there.", "check_against_measurements": {"summary": "The valence offsets were compared with published measurements on 103 pairs, whatever face was measured, and the conduction offsets on 40, many of them derived from measured gaps. They were 0.91 and 0.93 eV off (root mean square). Half of the valence offsets were within 0.38 eV, but 19 missed by over 1 eV, and the worst by 3.9 eV. Sorted afterwards, those with a face that is said to be made neutral by a partly filled plane, or with a warning of a field, did no better than predicting no change, and those with a gap of over 6 eV were about 1.2 eV off. The work and the dipole are unchecked. About a fifth of the library was added after this comparison: most of its magnets, ordered alloys and semimetals, every crystal of over 24 atoms, and those with Pr, Nd or a noble gas.", "properties": {"valence offset": {"bar": "missed, with a mean error in a change of 0.92 eV, against a bar of 0.35 and 1.76 for predicting no change", "least_change_taken_as_resolved": "0.95 eV"}, "conduction offset": {"bar": "missed, with a mean error in a change of 0.70 eV, against a bar of 0.35 and 1.42 for predicting no change", "least_change_taken_as_resolved": "0.95 eV"}}}, "warnings": ["Nothing tests how far the two crystals would react in time, or whether this interface could be grown. Other faces, endings or oxygen contents can give very different values."], "caution": "Some of these results are doubtful; see the notes after them.", "substrate": {"formula": "Ca3PN", "space_group": "Pm-3m", "lattice_lengths_A": [4.697, 4.697, 4.697], "face": "(110)", "cells_in_the_ending": 1, "outer_planes_before_relaxing": "Ca, CaPN at 1.7 Å (the cut goes through a plane of Ca₂, and leaves it partly filled, with Ca)", "on_the_relaxed_bare_face": "each element's outermost atom lies at a depth of 0.0 Å for Ca, 1.0 Å for N and 1.3 Å for P", "hse06_gap_eV": 1.62, "r2scan_rvv10_gap_without_spin_orbit_coupling_eV": 1.11, "spin_orbit_coupling_included": false, "bare_ionisation_energy_eV": 2.2, "bare_electron_affinity_eV": 0.58}, "film": {"formula": "RuSi", "space_group": "P2_13", "lattice_lengths_A": [4.701, 4.701, 4.701], "face": "(110)", "cells_in_the_ending": 1, "outer_planes_before_relaxing": "Si, RuSi at 0.6 Å, Ru₂ at 1.4 Å, RuSi at 2.2 Å", "on_the_relaxed_bare_face": "each element's outermost atom lies at a depth of 0.0 Å for Si and 0.5 Å for Ru", "note": "The lattice lengths are the unstrained crystal's, and the bare levels the strained film's.", "hse06_gap_eV": 0.7, "r2scan_rvv10_gap_without_spin_orbit_coupling_eV": 0.3, "spin_orbit_coupling_included": true, "bare_ionisation_energy_eV": 5.5, "bare_electron_affinity_eV": 4.8}, "fit": "1 cell of RuSi(110) on 1 of Ca₃PN(110), with [001] along [001], in 31.2 Å² and 91 atoms; the film is strained by −0.1% and −0.1% in the plane and +0.1% along its normal", "values": {"valence_offset_eV": 0.24, "conduction_offset_eV": -0.69, "work_of_separation_J_per_m2": 2.41, "shortest_distance_across_A": 1.73, "interface_dipole_eV": 3.54, "alignment": "straddling (type I), with the lower conduction edge in RuSi and the higher valence edge in RuSi"}, "standard_errors": {}, "definitions": {"valence_offset_eV": "The film's valence edge less the substrate's.", "conduction_offset_eV": "The film's conduction edge less the substrate's.", "work_of_separation_J_per_m2": "The energy to part the interface into two relaxed slabs, with the film still strained.", "shortest_distance_across_A": "The shortest distance between an atom of the substrate and one of the film.", "interface_dipole_eV": "How far joining raises the film's levels against the substrate's, from where a common vacuum level puts them."}, "search": ["the learned potential PET-MAD, with D3's dispersion, relaxed 32 placings, and has a work of separation of 2.56 J/m² for this one", "Ca₃PN ends, before relaxing and in one cell of its face, in Ca, CaPN at 1.7 Å (the cut goes through a plane of Ca₂, and leaves it partly filled, with Ca)", "RuSi ends, before relaxing and in one cell of its face, in Si, RuSi at 0.6 Å, Ru₂ at 1.4 Å, RuSi at 2.2 Å", "RuSi is chiral, and the search may have laid it in either hand"], "other_endings": [], "bonding": "shortest distance across 1.73 Å (Si–N, the film's atom first); contacts within 1.17 times their covalent radii and 0.7 Å of both atoms' shortest: Si–N 3.2 per nm² at 1.73 Å, Ru–Ca 12.8 per nm² at 2.98–3.30 Å, Si–Ca 3.2 per nm² at 3.12 Å", "structure": {"cell_A": [[4.697, 0.0, 0.0], [0.0, 6.643, 0.0], [0.0, 0.0, 60.48]], "symbols": "Ca Ca P N Ca Ca Ca P N Ca Ca Ca P N Ca Ca Ca P N Ca Ca Ca P N Ca Ca Ca P N Ca Ca Ca P N Ca Si Ru Si Ru Ru Ru Si Si Si Ru Si Ru Ru Ru Si Si Si Ru Si Ru Ru Ru Si Si Si Ru Si Ru Ru Ru Si Si Si Ru Si Ru Ru Ru Si Si Si Ru Si Ru Ru Ru Si Si Si Ru Si Ru Ru Ru Si Si", "substrate_atoms": 35, "positions_from_the_learned_potential_A": [[2.34, 5.43, 7.31], [4.69, 3.08, 8.34], [4.69, 6.52, 8.65], [2.34, 3.47, 8.37], [2.35, 1.42, 9.83], [2.35, 4.7, 10.34], [4.7, 0.04, 11.74], [4.69, 3.27, 11.8], [2.35, 6.62, 11.72], [2.35, 4.98, 13.38], [2.35, 1.66, 13.38], [0.0, 3.32, 15.04], [0.0, 0.0, 15.04], [2.35, 3.32, 15.04], [2.35, 1.66, 16.7], [2.35, 4.98, 16.7], [0.0, 0.0, 18.36], [0.0, 3.32, 18.36], [2.35, 0.0, 18.36], [2.35, 4.98, 20.02], [2.35, 1.66, 20.02], [0.0, 3.32, 21.68], [0.0, 0.0, 21.68], [2.35, 3.32, 21.68], [2.35, 1.66, 23.34], [2.35, 4.98, 23.34], [4.69, 0.04, 24.95], [4.67, 3.29, 24.95], [2.34, 6.63, 24.98], [2.32, 4.87, 26.52], [2.33, 1.49, 26.79], [4.67, 3.43, 28.43], [0.02, 6.5, 27.85], [2.3, 3.37, 28.46], [2.43, 6.02, 29.72], [4.04, 3.09, 53.17], [1.72, 3.68, 52.65], [3.08, 5.68, 52.49], [0.71, 6.21, 51.91], [3.1, 1.33, 51.77], [4.11, 3.9, 50.96], [0.81, 1.87, 51.23], [1.64, 4.59, 50.44], [3.99, 6.35, 49.99], [1.74, 0.45, 49.39], [3.14, 2.36, 49.39], [0.64, 2.98, 48.58], [2.99, 4.65, 48.5], [4.11, 0.52, 47.73], [0.78, 5.23, 47.73], [1.61, 1.32, 47.15], [3.96, 2.98, 46.65], [1.76, 3.78, 46.07], [3.13, 5.71, 46.06], [0.63, 6.31, 45.27], [2.98, 1.32, 45.2], [4.11, 3.85, 44.4], [0.78, 1.91, 44.4], [1.61, 4.64, 43.82], [3.96, 6.31, 43.32], [1.76, 0.46, 42.74], [3.13, 2.39, 42.74], [0.63, 2.98, 41.94], [2.98, 4.64, 41.87], [4.11, 0.52, 41.07], [0.78, 5.23, 41.07], [1.61, 1.32, 40.49], [3.96, 2.98, 39.99], [1.76, 3.78, 39.41], [3.13, 5.71, 39.41], [0.63, 6.31, 38.61], [2.98, 1.32, 38.55], [4.11, 3.85, 37.74], [0.78, 1.91, 37.75], [1.61, 4.64, 37.16], [3.96, 6.31, 36.67], [1.76, 0.46, 36.08], [3.13, 2.39, 36.08], [0.67, 3.01, 35.28], [2.99, 4.65, 35.21], [4.06, 0.57, 34.45], [0.79, 5.25, 34.39], [1.59, 1.29, 33.84], [3.9, 2.93, 33.49], [1.82, 3.79, 32.68], [3.04, 5.78, 32.73], [0.6, 6.23, 32.13], [2.94, 1.39, 31.88], [4.22, 3.88, 31.36], [0.6, 1.77, 31.25], [2.37, 3.06, 30.16]], "relaxed_positions_A": [[2.34, 5.43, 7.31], [4.69, 3.08, 8.34], [4.69, 6.52, 8.65], [2.34, 3.47, 8.37], [2.35, 1.42, 9.83], [2.35, 4.7, 10.34], [4.7, 0.04, 11.74], [4.69, 3.27, 11.8], [2.35, 6.62, 11.72], [2.35, 4.98, 13.38], [2.35, 1.66, 13.38], [0.0, 3.32, 15.04], [0.0, 0.0, 15.04], [2.35, 3.32, 15.04], [2.35, 1.66, 16.7], [2.35, 4.98, 16.7], [0.0, 0.0, 18.36], [0.0, 3.32, 18.36], [2.35, 0.0, 18.36], [2.35, 4.98, 20.02], [2.35, 1.66, 20.02], [0.0, 3.32, 21.68], [0.0, 0.0, 21.68], [2.35, 3.32, 21.68], [2.35, 1.66, 23.34], [2.35, 4.98, 23.34], [4.69, 0.04, 24.96], [4.68, 3.3, 25.02], [2.34, 6.64, 24.99], [2.3, 4.9, 26.53], [2.33, 1.52, 26.79], [4.66, 3.44, 28.38], [0.04, 6.54, 27.9], [2.28, 3.41, 28.53], [2.52, 6.0, 29.7], [4.09, 3.06, 53.2], [1.77, 3.65, 52.67], [3.13, 5.65, 52.52], [0.75, 6.19, 51.93], [3.14, 1.3, 51.8], [4.16, 3.87, 50.98], [0.85, 1.84, 51.26], [1.68, 4.56, 50.46], [4.03, 6.32, 50.01], [1.78, 0.42, 49.41], [3.19, 2.33, 49.42], [0.68, 2.95, 48.6], [3.04, 4.62, 48.52], [4.15, 0.49, 47.75], [0.83, 5.2, 47.75], [1.65, 1.29, 47.17], [4.0, 2.96, 46.67], [1.8, 3.75, 46.09], [3.17, 5.68, 46.09], [0.67, 6.28, 45.29], [3.02, 1.29, 45.22], [4.15, 3.82, 44.42], [0.83, 1.88, 44.43], [1.65, 4.61, 43.84], [4.0, 6.28, 43.34], [1.8, 0.43, 42.76], [3.17, 2.36, 42.76], [0.67, 2.95, 41.96], [3.02, 4.61, 41.9], [4.15, 0.49, 41.09], [0.83, 5.2, 41.1], [1.65, 1.29, 40.51], [4.0, 2.96, 40.02], [1.8, 3.75, 39.44], [3.17, 5.68, 39.43], [0.67, 6.28, 38.63], [3.02, 1.29, 38.57], [4.15, 3.82, 37.77], [0.83, 1.88, 37.77], [1.65, 4.61, 37.19], [4.0, 6.28, 36.69], [1.8, 0.43, 36.11], [3.17, 2.36, 36.1], [0.7, 2.97, 35.3], [3.04, 4.62, 35.24], [4.11, 0.53, 34.47], [0.83, 5.22, 34.42], [1.64, 1.25, 33.86], [3.93, 2.86, 33.49], [1.85, 3.77, 32.7], [3.06, 5.74, 32.76], [0.6, 6.12, 32.11], [2.9, 1.32, 31.9], [4.29, 3.77, 31.38], [0.6, 1.65, 31.24], [2.35, 3.07, 30.22]], "largest_force_eV_per_A": 0.048}, "notes_on_the_results": {"warnings": ["Ca₃PN's bare levels, and so the dipole, are those of its partly filled plane, and may be far from a real surface's. So may the line-up, where the crystals hardly bond.", "Alone, the slab of RuSi has states deep in its gap, as a face that isn't fully reconstructed does. Its bare levels, the dipole and the work may therefore be far from a real surface's, and so may the line-up where the crystals hardly bond.", "The joined cell has next to no gap in r²SCAN, so the offsets depend on how the states there are filled.", "The joined cell has rearranged, moving an atom of Si in RuSi by 1.7 Å, and another search could end elsewhere."]}, "run_times": ["structure search with the learned potential PET-MAD and D3 (91 atoms): 159 s on 16 vCPUs (AMD EPYC).", "r²SCAN+rVV10 potentials and edges of a bulk crystal in our DFT code, 2 runs (5 to 8 atoms): 4 to 6 s each on 16 vCPUs (AMD EPYC).", "HSE06 band edges of a bulk crystal in our DFT code, 2 runs (5 to 8 atoms): 7 to 9 s each on 16 vCPUs (AMD EPYC).", "r²SCAN+rVV10 relaxation of a slab in our DFT code, 3 runs (35 to 91 atoms): 38 to 480 s each on 16 vCPUs (AMD EPYC).", "r²SCAN+rVV10 single point of a slab in our DFT code, 3 runs (35 to 91 atoms): 31 to 307 s each on 16 vCPUs (AMD EPYC, Intel Xeon)."]}